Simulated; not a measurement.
{"formula": "SrPd2Bi", "space_group": "Pna2_1", "property": "orbital make-up of the electronic states", "method": {"name": "r²SCAN, with Löwdin's projections of the states", "program": "our DFT code", "known_error": "In our tests on 61 crystals, our DFT code and VASP agreed within 0.05 eV on a centre and 1 point on a share nine times in ten, but another choice of orbitals often changes a share by 10 to 60% of itself, and typically moves a centre by 0.1 eV, or by 0.3 for an early metal's d and 0.7 for a metal's p."}, "notes": ["Our DFT code projects the states on free atoms' orbitals, made orthogonal by Löwdin's method, and our own script averages over energy, so counts and shares are approximate.", "A shell's centre is the mean energy of the middle 80% of its filled states, over all its element's atoms, and its marks are the means around their 10% and 90% points. Its count includes its share of the bonds, so a formally empty shell has one too.", "Energies are from the Fermi level, and states are counted down to −12 eV, or −17 for Bi 6s and Bi 6p. A shell may have gaps between its marks, so its centre is a mean and needn't be a level. Weight in a distant band can pull a mark far out, and the centre too.", "Densities of states are of both spins, and are converged to about 5%, except beside narrow peaks and in dips. Those at the Fermi level are averaged over about 0.1 eV, so beside a steep edge they take in its tail.", "The rest of the states lies in shells that aren't named, such as most elements' outer s, or in no orbital, as between the atoms. Most metals' empty p shells aren't projected on, so their neighbours' counts and shares take in part of that weight.", "The empty d shell of Sr is projected on for the shares, and not for the counts.", "The d shell of Sr is wide enough to take in part of the neighbours' states, so its weight at the Fermi level can be too high.", "These states are calculated without spin–orbit coupling, which would split Bi 6p."], "caution": "The crystal's structure or ground state is in some doubt; see the notes after the results.", "values": {"filled_shells": {"Pd 4d": {"electrons_per_atom": 9.5, "centre_eV": -2.85, "lower_mark_eV": -4.2, "upper_mark_eV": -1.6}, "Bi 6s": {"electrons_per_atom": 1.7, "centre_eV": -11.57, "lower_mark_eV": -11.9, "upper_mark_eV": -6.7}, "Bi 6p": {"electrons_per_atom": 3.8, "centre_eV": -3.24, "lower_mark_eV": -5.1, "upper_mark_eV": -0.7}}, "states_at_the_fermi_level_per_eV_per_atom": 0.27, "mean_states_per_eV_per_atom_in_ranges_from_the_fermi_level": {"−1.5 to 0 eV": 0.5, "−0.3 to 0 eV": 0.24, "0 to 0.3 eV": 0.33, "0 to 1.5 eV": 0.38}, "shares_at_the_fermi_level_percent": {"Bi 6p": 35, "Pd 4d": 33, "Sr 4d": 16, "Bi 6s": 2, "the rest": 14}, "states_at_the_fermi_level_per_eV_per_atom_of_its_element": {"Sr 4d": 0.17, "Pd 4d": 0.18, "Bi 6s": 0.022, "Bi 6p": 0.38}}, "structure": {"cell": {"a": 7.822, "b": 6.532, "c": 7.378}, "sites": [["Sr", "4a", -0.0101, 0.1506, 0], ["Pd", "4a", 0.1435, 0.6419, 0.1401], ["Pd", "4a", 0.1806, 0.5155, 0.7588], ["Bi", "4a", 0.1439, 0.3491, 0.411]], "relaxed_in": "r²SCAN", "starting_structure": "a guess, made by putting other elements into another crystal's structure, and relaxing or resizing it with learned potentials"}, "ground_state": {"method": "r²SCAN", "program": "our DFT code", "energy_above_hull_meV_per_atom": 0, "magnetic_order": "none"}, "notes_on_the_results": {"notes": ["Within 1.5 eV of the Fermi level the density of states, per eV and atom and averaged over about 0.1 eV, is highest (0.72) at the lower end of that range. Within 1.5 eV of the Fermi level it is lowest (0.22) at −0.05 eV.", "The remaining notes are on the crystal's structure and ground state.", "Learned potentials relaxed some other structures of this formula and put them higher, and DFT didn't calculate them, so one may still be lower."]}, "run_times": {"this_property": ["Our DFT code, r²SCAN single point with density of states, 2 runs (16 atoms, 150 k-points, 810-point k-mesh for the density of states): 3.0 to 3.4 min each on 16 vCPUs (Intel Xeon).", "Of these, the runs added for the analysis of the shells (methods run: r²SCAN) used 49 vCPU-minutes.", "Of these, the runs added for the analysis of the Fermi level (methods run: r²SCAN) used 54 vCPU-minutes.", "A calculation may also rest on runs that weren't added for it."]}}